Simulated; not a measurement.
{"property": "nucleation of a metal on a surface: a small cluster, flat against heaped", "metal": "Al", "atoms": 4, "substrate": "Cu(111)", "series": ["Al clusters on Cu(111), by the number of atoms", "Clusters of 4 atoms on Cu(111), by the metal", "Clusters of 4 Al atoms, by the substrate"], "slab": "The slab was cut from the bulk crystal, and its lowest 32 atoms are held. Its cell has 64 atoms.", "method": "Plane-wave PAW DFT, with a dipole correction, a 3×3 k-mesh and 0.15 eV of Gaussian smearing, from which the energies are extrapolated to none. r²SCAN+rVV10 (cutoff 450 eV) chose the structures. RPBE (420 eV) and PBEsol (420 eV) relaxed those again wherever they give a value, with no wider search. Each of these has its own lattice constant. In the DFT code each final energy had a search for lower electronic states with collinear spins, which doesn't try every magnetic order. There is no spin–orbit, zero-point or thermal term, and no vibrations were calculated. The free atom is in each method's lowest state, which needn't be the real atom's.", "search": "The learned potentials PET-MAD-S v1.6.0 and PET-OMat-S v1.0.0 (with D3) relaxed 220 random, grown and altered starts, and any that split or came within 4.3 Å of its periodic image was dropped. r²SCAN+rVV10 at 450 eV on a 2×2 k-mesh shifted off Γ began to relax 15 of their low structures, and went on with 8, of which 4 had the full settings. A potential also chose some of the relaxations' steps, but every structure here ends on DFT's own forces (at most 0.06 eV/Å, or 0.08 in the other relaxed methods).", "definitions": "A cluster is heaped if an atom sits on top of others, or stands over 1.2 Å above one and clearly further from the slab, so an upright one counts. Any other is called flat, and can be tilted, puckered or even three-dimensional. Either may be a saddle. One under which a bond of the slab has parted counts apart, as reacted. Reactions, alloying and defects weren't searched for. But for their difference, the energies are of the lower of flat and heaped, and a positive binding is a gain.", "known_errors": "This method missed our own marks against measurements. In r²SCAN+rVV10, dimers' binding on metals had a median error of 47% (0.09 eV; always guessing the measured median gives 34%), too strong in 6 of 14, with the right sign in 10 of 11 changes over 0.1 eV. Lone atoms' binding, nearly all on metals, had a median error of 26% (0.53 eV; always guessing the measured median gives 15%), too strong in 21 of 26, with the right sign in 48 of 62 changes over 0.1 eV. Whether the flat cluster of six is the lower gave the observed wetting in 50 of 59 pairs, and wrongly said 'wets' in 9 and 'does not wet' in 0, while guessing that metals alone are wetted gets 50. No nitride, silica or passivated face was among these. A search of twice the effort from another seed, on 25 random pairs of this sort, ended over 0.1 eV lower for 8 of 129 structures and as much higher for 1 (by at most 1.2 eV, or 11% of that one's binding against free atoms). It found 6 forms that the first hadn't, and missed 3. With a denser mesh (and a metal one layer thicker) or a wider sheet, the binding per atom of 12 clusters of four against free atoms moved by at most 0.09 eV (2%). Heaped less flat moved by at most 0.11 eV (10% of its mean size), but for one case whose new search missed the lowest heap, by 2.0 eV.", "doubts": ["Some of these results are doubtful; see the notes after them."], "energies_eV": {"heaped less flat, for the whole cluster (positive if flat is lower)": {"r²SCAN+rVV10": 0.71, "RPBE": 0.5, "PBEsol": 0.72}, "binding per atom, against lone adatoms": {"r²SCAN+rVV10": 0.34, "RPBE": 0.34, "PBEsol": 0.33}, "binding of the last atom, against a lone adatom": {"r²SCAN+rVV10": 0.53, "RPBE": 0.55, "PBEsol": 0.53}, "energy per atom over the bulk metal": {"r²SCAN+rVV10": 0.07, "RPBE": 0.18, "PBEsol": 0.09}, "binding per atom, against free atoms": {"r²SCAN+rVV10": 3.67, "RPBE": 2.97, "PBEsol": 3.72}, "binding against two clusters, of 2 and 2 atoms": {"r²SCAN+rVV10": 0.72, "RPBE": 0.7, "PBEsol": 0.71}}, "agreement_on_the_sign": {"heaped less flat, for the whole cluster (positive if flat is lower)": "all 3 methods agree", "binding per atom, against lone adatoms": "all 3 methods agree"}, "structures_in_r²SCAN+rVV10": {"surface_cell_ang": [[10.07, 0.0], [5.04, 8.72]], "flat": {"shape": "planar", "raised_atoms": 0, "distances_between_neighbours_ang": [2.67, 2.68, 2.71, 2.71, 2.78], "each_atom's_nearest_in_the_slab_ang": ["Cu 2.44, Cu 2.49, Cu 2.62", "Cu 2.39, Cu 2.50, Cu 2.50", "Cu 2.44, Cu 2.49, Cu 2.62", "Cu 2.42, Cu 2.43, Cu 2.59"], "heights_over_the_clean_slab's_highest_atom_but_H_ang": [2.03, 1.97, 2.03, 1.97], "largest_move_of_a_slab_atom_but_H_ang": 0.07, "bader_charge_e": 2.52, "atoms'_Hirshfeld_moments_muB": [0.0, 0.0, 0.0, 0.0], "moment_of_the_cell_muB": 0.0, "work_function_eV": 4.42, "binding_within_the_cluster_lifted_off_and_frozen_eV": 6.38, "binding_of_that_frozen_cluster_to_the_slab_eV": 8.29, "distance_to_its_periodic_image_ang": 6.5, "atoms_from_its_middle_ang": ["Al -0.70 1.20 0.03", "Al -1.99 -1.15 -0.03", "Al 0.69 -1.21 0.03", "Al 2.00 1.16 -0.03"], "nearest_slab_atoms_ang": ["Cu -3.18 -1.83 -1.99", "Cu 1.91 2.58 -1.99", "Cu 3.19 0.36 -1.99", "Cu 1.93 -1.83 -1.97", "Cu -0.61 2.59 -1.97", "Cu -1.91 0.40 -2.00", "Cu -0.61 -1.86 -2.00", "Cu 0.62 0.35 -2.07", "Cu 4.41 2.54 -1.94"]}, "heaped": {"shape": "three-dimensional", "raised_atoms": 1, "distances_between_neighbours_ang": [2.57, 2.57, 2.57, 2.93, 2.94, 2.94], "each_atom's_nearest_in_the_slab_ang": ["Cu 4.15", "Cu 2.35, Cu 2.51, Cu 2.52", "Cu 2.35, Cu 2.52, Cu 2.52", "Cu 2.35, Cu 2.51, Cu 2.52"], "heights_over_the_clean_slab's_highest_atom_but_H_ang": [3.88, 1.95, 1.95, 1.95], "largest_move_of_a_slab_atom_but_H_ang": 0.08, "bader_charge_e": 2.42, "atoms'_Hirshfeld_moments_muB": [0.0, 0.0, 0.0, 0.0], "moment_of_the_cell_muB": 0.0, "work_function_eV": 4.4, "binding_within_the_cluster_lifted_off_and_frozen_eV": 6.16, "binding_of_that_frozen_cluster_to_the_slab_eV": 7.8, "distance_to_its_periodic_image_ang": 7.1, "atoms_from_its_middle_ang": ["Al 0.00 0.00 1.45", "Al -1.47 -0.85 -0.48", "Al 0.00 1.70 -0.48", "Al 1.47 -0.84 -0.48"], "nearest_slab_atoms_ang": ["Cu 0.00 2.96 -2.46", "Cu 2.56 -1.48 -2.46", "Cu -2.57 -1.48 -2.46", "Cu 1.28 0.74 -2.43", "Cu 0.00 -1.49 -2.43", "Cu -1.29 0.74 -2.42", "Cu 3.77 0.71 -2.39", "Cu 2.50 2.91 -2.39", "Cu -1.27 -3.63 -2.39", "Cu -2.51 2.91 -2.39", "Cu -3.78 0.71 -2.39", "Cu 1.27 -3.63 -2.39"]}}, "lone_adatom": {"binding_against_the_free_atom_eV": {"r²SCAN+rVV10": 3.33, "RPBE": 2.64, "PBEsol": 3.39}, "in_r²SCAN+rVV10": {"each_atom's_nearest_in_the_slab_ang": ["Cu 2.41, Cu 2.41, Cu 2.41"], "heights_over_the_clean_slab's_highest_atom_but_H_ang": [1.87], "largest_move_of_a_slab_atom_but_H_ang": 0.05, "bader_charge_e": 0.88, "atoms'_Hirshfeld_moments_muB": [0.0], "moment_of_the_cell_muB": 0.0, "work_function_eV": 4.56}}, "free_atom's_unpaired_electrons": {"r²SCAN+rVV10": 1.0, "RPBE": 1.0, "PBEsol": 1.0}, "bulk_metal_cohesive_energy_eV": {"r²SCAN+rVV10": 3.74, "RPBE": 3.16, "PBEsol": 3.81}, "clean_slab_in_r²SCAN+rVV10": {"work_function_eV": 4.93}, "other_runs": "Those of the lone adatom, the clean slab and the other references are in this pair's record of two atoms, and each smaller cluster's in its own.", "notes_on_the_results": {"doubts": ["With 4 Al a learned potential gave a lower structure that came too near its periodic image, such as an endless chain, so a larger cell may hold a lower and longer shape."]}, "run_times": ["search for a cluster's structures on the learned potential PET-MAD-S v1.6.0 (68 atoms): 368 s on 8 vCPUs (AMD EPYC).", "search for a cluster's structures on the learned potential PET-OMat-S v1.0.0 (68 atoms): 150 s on 8 vCPUs (AMD EPYC).", "r²SCAN+rVV10 points of a first look at a cluster (first steps chosen on PET-MAD-S v1.6.0, corrected to them), in the DFT code, 7 runs (68 atoms): 57 to 83 s each on 8 vCPUs (AMD EPYC, Intel Xeon).", "r²SCAN+rVV10 points of a first look at a cluster (first steps chosen on PET-OMat-S v1.0.0, corrected to them), in the DFT code, 8 runs (68 atoms): 57 to 134 s each on 8 vCPUs (AMD EPYC, Intel Xeon).", "r²SCAN+rVV10 points that relax a cluster (first steps chosen on PET-MAD-S v1.6.0, corrected to them), in the DFT code (68 atoms): 114 s on 8 vCPUs (AMD EPYC).", "r²SCAN+rVV10 points that relax a cluster, with the search for lower states (first steps chosen on PET-OMat-S v1.0.0, corrected to them), in the DFT code (68 atoms): 543 s on 16 vCPUs (Intel Xeon).", "r²SCAN+rVV10 points that relax a cluster, with the search for lower states (first steps chosen on PET-MAD-S v1.6.0, corrected to them), in the DFT code, 3 runs (68 atoms): 502 to 929 s each on 16 vCPUs (AMD EPYC, Intel Xeon).", "RPBE points that relax a cluster, with the search for lower states (first steps chosen on PET-OMat-S v1.0.0, corrected to them), in the DFT code (68 atoms): 281 s on 16 vCPUs (AMD EPYC).", "PBEsol points that relax a cluster, with the search for lower states (first steps chosen on PET-OMat-S v1.0.0, corrected to them), in the DFT code (68 atoms): 237 s on 16 vCPUs (AMD EPYC).", "r²SCAN+rVV10 single points of a cluster lifted off its slab, with the search for lower states, in the DFT code, 2 runs (4 atoms): 91 to 115 s each on 8 vCPUs (AMD EPYC).", "RPBE points that relax a cluster, with the search for lower states (first steps chosen on PET-MAD-S v1.6.0, corrected to them), in the DFT code (68 atoms): 225 s on 16 vCPUs (AMD EPYC).", "PBEsol points that relax a cluster, with the search for lower states (first steps chosen on PET-MAD-S v1.6.0, corrected to them), in the DFT code (68 atoms): 280 s on 16 vCPUs (Intel Xeon)."]}